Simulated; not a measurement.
{"formula": "La2PdPtAl2", "space_group": "Pmc2_1", "property": "plasma frequency and Fermi velocity", "method": {"name": "r²SCAN", "program": "The DFT code and BoltzTraP2 26.3.1", "known_error": "In our tests on 28 metals, its plasma frequencies missed the measured ones by 13% in the median and were mostly too high, most of all in the magnets Fe and FeSn, at 1.7 and 2.6 times the measured."}, "notes": ["BoltzTraP2 interpolated the bands from 2394 irreducible k-points. The sums over the Fermi surface are at 300 K, without spin–orbit coupling. The plasma frequency is Drude's, unscreened. All electrons are taken to have one mean free path λ, which isn't calculated. Correlations that make electrons heavier are left out."], "values": {"plasma_frequency_eV": 2.36, "rms_fermi_velocity_1e5_m_per_s": 3.42, "resistivity_times_mean_free_path_1e-16_ohm_m2": 34.2, "lowest_plasma_frequency_eV": 1.82, "highest_plasma_frequency_eV": 2.74, "resistivity_times_mean_free_path_along_best_axis_1e-16_ohm_m2": 29.5, "resistivity_times_mean_free_path_along_worst_axis_1e-16_ohm_m2": 49.1}, "structure": {"cell": {"a": 4.591, "b": 7.827, "c": 7.305}, "sites": [["La", "2a", 0, 0.0799, 0], ["La", "2b", 0.5, 0.4269, 0.0838], ["Pd", "2a", 0, 0.3686, 0.7532], ["Pt", "2b", 0.5, 0.1315, 0.3285], ["Al", "2a", 0, 0.3106, 0.4028], ["Al", "2b", 0.5, 0.1794, 0.6784]], "relaxed_in": "r²SCAN", "starting_structure": "a guess, made by putting other elements into another crystal's structure, and relaxing or resizing it with learned potentials"}, "ground_state": {"method": "r²SCAN", "program": "dft", "energy_above_hull_meV_per_atom": 0, "magnetic_order": "none"}, "notes_on_the_results": {"notes": ["The plasma frequency is 2.74 eV along a, 2.43 along c and 1.82 along b, with a root mean square of 2.36. On their own k-mesh, these sums have 0.40 states per eV and atom at the Fermi level.", "The resistivity times λ is 29.5 × 10⁻¹⁶ Ω m² along a, 29.9 along c and 49.1 along b, with a harmonic mean of 34.2."]}, "run_times": {"this_property": ["r²SCAN single point with band energies, 10 runs (12 atoms, 168 k-points): from 14 s (bands at 63 k-points) to 77 s (bands at 1,197 k-points) on 16 vCPUs (AMD EPYC), summing to 6.7 min.", "BoltzTraP2, band interpolation and Boltzmann transport, 5 runs (12 atoms, 8 bands): from 2 s (63 irreducible k-points) to 33 s (2,394 irreducible k-points) on 4 vCPUs (AMD EPYC), summing to 46 s.", "Together these used 1.8 vCPU-hours."]}}